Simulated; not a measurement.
{"formula": "RaGdF5", "space_group": "C2/c", "property": "magnetic ground state among collinear orders", "method": {"name": "r²SCAN", "program": "dft", "known_error": "On compounds whose moments are Gd's in our tests, it told rightly whether a magnet has a net moment or is an antiferromagnet in 74 of 88, and gave a net moment to 14 of the 68 antiferromagnets."}, "notes": ["The moments are spins alone, and a site's is that within a sphere whose radius is about 0.4 of its atom's shortest bond.", "The values with spin–orbit coupling rest on a further run, with no atom moved and the spins started along c. All the others leave it out.", "Nearly all the compounds of Ra from which the hull is built are copies of like elements' compounds, so a missing competing phase is likelier than usual.", "The gap of a halide in r²SCAN is typically 25 to 35% too narrow, by our tests.", "With spin–orbit coupling a gap in r²SCAN is usually too narrow, so it needn't be nearer the real one than the gap without."], "caution": "Some of these results are doubtful; see the notes after them.", "structure": {"cell": {"a": 4.522, "b": 16.578, "c": 6.032, "beta": 92.45}, "sites": [["Ra", "4e", 0, 0.172, 0.25], ["Gd", "4e", 0, 0.4268, 0.25], ["F", "4e", 0, 0.8833, 0.25], ["F", "8f", 0.0118, 0.3173, 0.0138], ["F", "8f", 0.2247, 0.4659, 0.5909]], "relaxed_in": "r²SCAN", "starting_structure": "a guess, made by putting other elements into another crystal's structure, with its cell estimated from like compounds, by learned potentials and a fit to DFT's volumes"}, "values": {"magnetic_order": "ferromagnetic", "kind_of_order_is_decided_in_this_method": false, "net_moment_μB_per_formula_unit": 7.0, "magnetisation_T": 0.72, "site_moments_μB": {"Gd": 6.87}, "with_spin_orbit": {"sizes_of_spin_moments_μB": {"Gd": 6.84}, "net_spin_moment_μB_per_formula_unit": 6.97}, "without_it_on_the_same_k_points": {"sizes_of_spin_moments_μB": {"Gd": 6.87}, "net_spin_moment_μB_per_formula_unit": 7.0}, "list_of_orders": [{"order": "spins opposed in none of the Gd–Gd pairs at 3.87 Å, all at 4.52 Å and half at 6.93 Å", "energy_meV_per_magnetic_atom": -0.1}, {"order": "spins opposed in half of the Gd–Gd pairs at 3.87 Å, all at 4.52 Å and all at 6.93 Å", "energy_meV_per_magnetic_atom": 0.0}, {"order": "spins opposed in half of the Gd–Gd pairs at 3.87 Å, all at 4.52 Å and none at 6.93 Å", "energy_meV_per_magnetic_atom": 0.0}, {"order": "spins opposed in none of the Gd–Gd pairs at 3.87 Å, none at 4.52 Å and all at 6.93 Å", "energy_meV_per_magnetic_atom": 0.0}, {"order": "parallel spins", "energy_meV_per_magnetic_atom": 0}]}, "ground_state": {"method": "r²SCAN", "program": "dft", "energy_above_hull_meV_per_atom": 0}, "notes_on_the_results": {"notes": ["By their coarse meshes of k-points, the list's energies can be several meV off.", "The lowest orders that were compared lie within 1 meV per magnetic atom of each other, so in this method the crystal would order only below about 10 K, if at all, unless other pairs of spins couple more strongly.", "The magnetic order is undecided, since the lowest states are too close to rank with confidence. One of them has opposed spins and no net moment, and the values are for another. The pairs that F bridges at over 140° are Gd–F–Gd at 4.52 Å (145°).", "This is the lowest state found from nine collinear starts. The list's distances and energies, per Gd, are from rougher runs with fewer k-points, on the structure relaxed from parallel spins. The differences below zero are too small for those runs to tell, and the lowest had no final run. The gap depends on the order: in r²SCAN and on the same k-points, another state, with opposed spins and no net moment, has a gap that is 0.08 eV wider. The list leaves out further states, from 0.0 up."]}}